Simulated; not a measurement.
{"formula": "MoPt6Zn", "space_group": "P4/mmm", "property": "Bader charges", "method": {"name": "r²SCAN, with Bader's analysis of the density", "program": "our DFT code", "known_error": "In our tests on over 100 crystals, our DFT code's and VASP's mean charges of an element differed by 0.01 e in the median, and by about 0.3 e at most, in perchlorates, where our DFT code's match a calculation with all the electrons."}, "notes": ["A Bader charge is not an oxidation state: in a salt it's usually smaller, and in an alloy it also counts how the atoms share the space.", "Our own script averages the atoms' charges, and gives any maximum of the density on a bond between two like atoms of a non-metal or metalloid to those atoms.", "Electrons between the atoms, as in an electride, count as an atom's unless the density has a maximum there.", "The values leave out spin–orbit coupling."], "caution": "The crystal's structure or ground state is in some doubt; see the notes after the results.", "structure": {"cell": {"a": 5.549, "c": 3.9}, "sites": [["Mo", "1a", 0, 0, 0], ["Pt", "2f", 0, 0.5, 0], ["Pt", "4k", 0.2456, 0.2456, 0.5], ["Zn", "1c", 0.5, 0.5, 0]], "relaxed_in": "r²SCAN", "starting_structure": "a guess, made by putting other elements into another crystal's structure, and relaxing or resizing it with learned potentials"}, "values": {"mean_charges_e": {"Mo": 1.32, "Pt": -0.35, "Zn": 0.76}, "mean_basin_volumes_Å3": {"Mo": 12.0, "Pt": 16.3, "Zn": 10.2}}, "ground_state": {"method": "r²SCAN", "program": "our DFT code", "energy_above_hull_meV_per_atom": 0, "magnetic_order": "none"}, "notes_on_the_results": {"notes": ["The remaining notes are on the crystal's structure and ground state.", "Learned potentials relaxed some other structures of this formula and put them higher, and DFT didn't calculate them, so one may still be lower."]}, "run_times": {"this_property": ["Our DFT code, r²SCAN single point with Bader charges (8 atoms, 784 k-points): 18 s on 4 vCPUs (AMD EPYC)."]}}